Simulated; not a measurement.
{"series": "Core-level shifts of the host's atoms around a guest on a site of Hf next to Si on a site of Hf in hafnon, HfSiO₄", "what_changes": "the guest and the charge, and with them at times the shape or the kind of site", "about": "These values are gathered from the members' own records, and the series may have further members that aren't given here. A pair of members is compared in the methods that have both. The methods disagree on it if two put it in opposite orders, each by more than any stated margin, and it's otherwise too close to tell if one is within that margin. Signs are counted likewise. A percentage is null where the mean size is within the margin. Agreement between methods doesn't show that they're right.", "quantities": [{"quantity": "the Si 2p shift of the defect's own Si, or else of the one whose bonds it changes most, or if our count of bonds finds none, of the one within 5.5 Å that has the largest initial-state shift, against its own site in the perfect crystal (or, if it's on none, the mean of the sites), in eV", "methods_and_checks": ["Each is a ΔSCF shift in VASP, with a whole core hole, on r²SCAN's structure in a cell of 180 sites, and is positive for a higher binding energy. A small v is a vacancy. This method missed its lab check: r²SCAN's shifts of hosts' atoms were a mean 56% off those measured for the same bonds at surfaces, at interfaces and in films, mostly too large at charged defects and too small at neutral ones, and its shifts of guests were 89% off. That of Si–H in silicon had the wrong sign, and no metal's line was checked. In our tests on a few gas molecules, the frozen core of this PAW file for Si made Si 2p shifts about 10% larger than all-electron ΔSCF's in PySCF with bonds to F or Cl, and about 20% with bonds to O."], "members": [{"member": "La_Hf–Si_Hf(-1)", "note": "The Si is part of the defect itself, on no site of Si's own or sharing one, and has 5 O at 1.72 to 1.84 Å.", "r²SCAN": 2.1, "HSE06": 2.18, "PBEsol": 1.94}, {"member": "Si_Hf–Ti_Hf(0)", "note": "The Si is part of the defect itself, on no site of Si's own or sharing one, and has 5 O at 1.72 to 1.91 Å and 1 Si at 2.55 Å.", "r²SCAN": 2.32, "HSE06": 2.42, "PBEsol": 2.15}, {"member": "Si_Hf–Y_Hf(-1)", "note": "The Si is part of the defect itself, on no site of Si's own or sharing one, and has 5 O at 1.72 to 1.98 Å and 1 Si at 2.59 Å.", "r²SCAN": 2.16, "HSE06": 2.27, "PBEsol": 1.99}], "agreement": {"margin": 0.1, "all methods": {"on_each_member's_sign": {"agree": 3, "disagree": 0}, "on_each_pair's_order": {"agree": 2, "disagree": 0, "too_close_to_tell": 1}}, "HSE06 against r²SCAN": {"on_each_member's_sign": {"agree": 3, "disagree": 0}, "on_each_pair's_order": {"agree": 2, "disagree": 0, "too_close_to_tell": 1}, "mean_difference": 0.0967, "mean_absolute_difference_as_percent_of_the_mean_size": 4.4, "mean_absolute_difference_in_changes_between_members_as_percent_of_their_mean_size": 13.6}, "PBEsol against r²SCAN": {"on_each_member's_sign": {"agree": 3, "disagree": 0}, "on_each_pair's_order": {"agree": 2, "disagree": 0, "too_close_to_tell": 1}, "mean_difference": -0.167, "mean_absolute_difference_as_percent_of_the_mean_size": 7.6, "mean_absolute_difference_in_changes_between_members_as_percent_of_their_mean_size": 4.5}}}, {"quantity": "the O 1s shift of any O that is bonded to H, or else of the defect's own O, or else of the one whose bonds it changes most, or if our count of bonds finds none, of the one within 5.5 Å that has the largest initial-state shift, against its own site in the perfect crystal (or, if it's on none, the mean of the sites), in eV", "methods_and_checks": ["Each is a ΔSCF shift in VASP, with a whole core hole, on r²SCAN's structure in a cell of 180 sites, and is positive for a higher binding energy. A small v is a vacancy. This method missed its lab check: r²SCAN's shifts of hosts' atoms were a mean 56% off those measured for the same bonds at surfaces, at interfaces and in films, mostly too large at charged defects and too small at neutral ones, and its shifts of guests were 89% off. That of Si–H in silicon had the wrong sign, and no metal's line was checked."], "members": [{"member": "La_Hf–Si_Hf(-1)", "note": "The O is on or near a site of its own, 1.8 Å from the nearest part of the defect, and has 2 Si at 1.66 to 1.77 Å and 1 La at 2.50 Å. Another O shifts the other way, by -1.39 eV in r²SCAN.", "r²SCAN": 0.36, "HSE06": 0.36, "PBEsol": 0.33}, {"member": "Si_Hf–Ti_Hf(0)", "note": "The O is on or near a site of its own, 1.7 Å from the nearest part of the defect, and has 2 Si at 1.65 to 1.72 Å and 1 Ti at 2.69 Å. Another O's initial-state shift in r²SCAN is the other way, -0.79 eV against this one's +0.28.", "r²SCAN": 0.41, "HSE06": 0.41, "PBEsol": 0.35}, {"member": "Si_Hf–Y_Hf(-1)", "note": "The O is on or near a site of its own, 1.7 Å from the nearest part of the defect, and has 2 Si at 1.63 to 1.72 Å and 1 Y at 2.25 Å. Another O's initial-state shift in r²SCAN is the other way, -1.15 eV against this one's +0.26.", "r²SCAN": 0.71, "HSE06": 0.7, "PBEsol": 0.65}], "agreement": {"margin": 0.1, "all methods": {"on_each_member's_sign": {"agree": 3, "disagree": 0}, "on_each_pair's_order": {"agree": 2, "disagree": 0, "too_close_to_tell": 1}}, "HSE06 against r²SCAN": {"on_each_member's_sign": {"agree": 3, "disagree": 0}, "on_each_pair's_order": {"agree": 2, "disagree": 0, "too_close_to_tell": 1}, "mean_difference": -0.00333, "mean_absolute_difference_as_percent_of_the_mean_size": 0.7, "mean_absolute_difference_in_changes_between_members_as_percent_of_their_mean_size": 2.9}, "PBEsol against r²SCAN": {"on_each_member's_sign": {"agree": 3, "disagree": 0}, "on_each_pair's_order": {"agree": 2, "disagree": 0, "too_close_to_tell": 1}, "mean_difference": -0.05, "mean_absolute_difference_as_percent_of_the_mean_size": 10.1, "mean_absolute_difference_in_changes_between_members_as_percent_of_their_mean_size": 8.6}}}]}